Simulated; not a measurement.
{"material": "Im-3m Mo(100) on P2₁/c La₂SiO₅(010)", "family": "metals on semiconductors and insulators", "design": {"substrate": "La2SiO5", "film": "Mo", "fit": 1}, "method": "One abrupt interface between two stoichiometric slabs in vacuum, at 0 K, with the film strained to the substrate. Indices are on the axes of each space group's standard setting. Each crystal was relaxed beforehand in r²SCAN+rVV10 in VASP. The learned potential PET-MAD ranked its faces and endings, and with D3 chose the arrangement, and but for magnetic metals and some other magnets set the film's thinning and inner displacements and each slab's far face, which DFT holds as they are. r²SCAN+rVV10 in our DFT code (PAW, 480 eV, dipole correction) relaxed up to 6 Å on each side of the interface, and the same atoms of each slab alone, for up to three pairs of endings. The values are those of the pair with the highest work of separation less the cost of its two cuts, which is the potential's less what the bare slabs gain in DFT. Band edges are those of the unstrained bulk crystals in HSE06, plus any spin–orbit shift from r²SCAN in VASP, lined up by the atoms' potentials in each slab's middle, and followed to the interface along any field there.", "check_against_measurements": {"summary": "The barriers were compared with published measurements on 249 pairs, whatever face was measured and with a pair's two barriers related by its measured gap, and were 0.45 eV off for electrons and 0.53 for holes (root mean square), with the largest misses on wide gaps. Their differences between two substrates under one metal beat predicting none, though for electrons only narrowly without the gaps of over 5 eV, but those between two metals on one substrate didn't: they were 0.44 eV off against 0.38, though 70% of those measured at 0.2 eV or more had the right sign. The works were compared with those of 62 pairs, mostly from liquid drops on ceramics or glass and then raised by 28% (the median by which the solid metals' calculated surface energies exceed their liquids' measured surface tensions), and were 0.76 J/m² too high on average, most of all on nitrides, SiC and diamond, and their differences were worse than predicting none (1.04 against 0.54 J/m²). The dipole is unchecked. Where two metals' barriers were calculated to differ by 0.65 eV or more, the measured difference was typically a third of that, so a ranking of metals is the calculation's, and may not hold in real contacts. The 25 electron barriers that were calculated at 0.6 eV or less, with 1.5 eV or more for holes, were 0.5 eV too low on average. About a fifth of the library was added after this comparison: most of its magnets, ordered alloys and semimetals, every crystal of over 24 atoms, and those with Pr, Nd or a noble gas. Eleven electron barriers with those metals, seven of them Cr's, were then 0.77 eV off, or 0.43 without Cr on BN, which was 2.2 eV too low. Three more were stopped unfinished.", "properties": {"electron barrier": {"bar": "missed, with an error in a change of substrate of 0.63 eV, against a bar of 0.40 and 1.31 for predicting no change", "least_change_taken_as_resolved": "0.65 eV"}, "hole barrier": {"bar": "missed, with an error in a change of substrate of 0.80 eV, against a bar of 0.40 and 1.71 for predicting no change", "least_change_taken_as_resolved": "0.8 eV"}}, "failed": {"a barrier's change between two metals on one substrate": "an error of 0.44 eV, against a bar of 0.40 and 0.38 for predicting no change", "work of separation": "an error in a change of 1.04 J/m², against a bar of 0.45 and 0.54 for predicting no change"}}, "known_limit": "Against measurements of liquid metals on crystals with a gap, this method's works of separation did worse than predicting no change. They are those of ideal, clean faces, and can be many times the measured ones, above all on diamond, SiC and nitrides.", "warnings": ["Only those faces of La₂SiO₅ that have small cells were tried, so it may have one of lower energy.", "Nothing tests how far the two crystals would react in time, or whether this interface could be grown. Other faces, endings or oxygen contents can give very different values."], "substrate": {"formula": "La2SiO5", "space_group": "P2_1/c", "lattice_lengths_A": [9.279, 7.502, 7.012], "face": "(010)", "cells_in_the_ending": 1, "outer_planes_before_relaxing": "O, La₂O₂ at 0.8 Å, SiO at 1.3 Å, O at 1.6 Å", "on_the_relaxed_bare_face": "each element's outermost atom lies at a depth of 0.0 Å for O, 0.9 Å for La and 1.2 Å for Si", "hse06_gap_eV": 6.24, "r2scan_rvv10_gap_without_spin_orbit_coupling_eV": 5.07, "spin_orbit_coupling_included": true, "bare_ionisation_energy_eV": 6.88, "bare_electron_affinity_eV": 0.63}, "film": {"formula": "Mo", "space_group": "Im-3m", "lattice_lengths_A": [3.149, 3.149, 3.149], "face": "(100)", "cells_in_the_ending": 1, "outer_planes_before_relaxing": "Mo, Mo at 1.6 Å", "note": "The lattice lengths are the unstrained crystal's, and the bare levels the strained film's.", "bare_work_function_eV": 3.86}, "fit": "6 cells of Mo(100) on 1 of La₂SiO₅(010), with [02-1] along [001], in 61.7 Å² and 128 atoms; the film is strained by +4.3% and −0.6% in the plane and −1.0% along its normal", "values": {"electron_barrier_eV": 2.03, "hole_barrier_eV": 4.22, "work_of_separation_J_per_m2": 1.4, "shortest_distance_across_A": 2.14, "interface_dipole_eV": 1.2}, "standard_errors": {}, "definitions": {"electron_barrier_eV": "The substrate's conduction edge less the Fermi level.", "hole_barrier_eV": "The Fermi level less the substrate's valence edge.", "work_of_separation_J_per_m2": "The energy to part the interface into two relaxed slabs, with the film still strained.", "shortest_distance_across_A": "The shortest distance between an atom of the substrate and one of the film.", "interface_dipole_eV": "How far joining raises the film's levels against the substrate's, from where a common vacuum level puts them."}, "search": ["the learned potential PET-MAD, with D3's dispersion, relaxed 32 placings, and has a work of separation of 1.39 J/m² for this one", "La₂SiO₅ ends, before relaxing and in one cell of its face, in O, La₂O₂ at 0.8 Å, SiO at 1.3 Å, O at 1.6 Å"], "other_endings": [], "bonding": "shortest distance across 2.14 Å (Mo–O, the film's atom first); contacts within 1.17 times their covalent radii and 0.7 Å of both atoms' shortest: Mo–O 6.5 per nm² at 2.14–2.28 Å, Mo–La 4.9 per nm² at 3.50–3.77 Å", "structure": {"cell_A": [[7.012, 0.0, 0.0], [-2.962, 8.794, 0.0], [0.0, 0.0, 44.8]], "symbols": "O La O O La Si O O O O Si La O O La O O La O O La Si O O O O Si La O O La O O La O O La Si O O O O Si La O O La O O La O O La Si O O O O Si La O O La O O La O O La Si O O O O Si La O O La O Mo Mo Mo Mo Mo Mo Mo Mo Mo Mo Mo Mo Mo Mo Mo Mo Mo Mo Mo Mo Mo Mo Mo Mo Mo Mo Mo Mo Mo Mo Mo Mo Mo Mo Mo Mo Mo Mo Mo Mo Mo Mo Mo Mo Mo Mo Mo Mo", "substrate_atoms": 80, "positions_from_the_learned_potential_A": [[-0.28, 3.74, 7.1], [0.92, 5.48, 8.15], [-0.18, 1.08, 7.89], [1.03, 7.81, 7.9], [-1.1, 8.63, 7.94], [-0.38, 2.65, 8.26], [-1.25, 6.3, 8.33], [3.27, 5.42, 8.69], [0.81, 3.13, 9.31], [5.29, 2.62, 9.25], [4.55, 6.11, 9.4], [5.16, 0.14, 9.58], [2.8, 0.94, 9.7], [4.35, 7.7, 9.82], [3.1, 3.39, 10.09], [4.91, 5.21, 10.7], [1.33, 5.25, 10.74], [-0.47, 3.4, 11.46], [0.95, 7.77, 11.6], [6.35, 1.0, 11.62], [1.57, 0.08, 11.65], [1.12, 6.2, 12.02], [1.72, 2.57, 12.07], [4.19, 3.19, 12.34], [-0.13, 5.59, 12.88], [2.35, 6.22, 13.13], [2.91, 2.63, 13.18], [2.44, 8.69, 13.53], [-2.3, 7.8, 13.54], [3.11, 1.05, 13.59], [4.55, 5.37, 13.75], [2.68, 3.58, 14.45], [-0.83, 3.58, 14.49], [1.04, 5.37, 15.19], [6.62, 1.05, 15.35], [1.2, 7.8, 15.4], [-1.06, 8.69, 15.41], [-0.59, 2.63, 15.76], [-1.16, 6.22, 15.82], [3.38, 5.59, 16.07], [0.67, 3.2, 16.63], [5.21, 2.58, 16.88], [4.64, 6.17, 16.93], [5.11, 0.1, 17.28], [2.85, 0.99, 17.3], [-2.57, 7.74, 17.34], [3.01, 3.42, 17.5], [4.88, 5.21, 18.2], [1.37, 5.21, 18.24], [-0.5, 3.42, 18.94], [0.94, 7.74, 19.1], [6.35, 0.99, 19.15], [1.61, 0.1, 19.16], [1.13, 6.17, 19.51], [1.7, 2.58, 19.57], [4.18, 3.2, 19.82], [-0.15, 5.63, 20.37], [2.33, 6.22, 20.64], [2.91, 2.62, 20.68], [2.45, 8.72, 21.01], [-2.32, 7.79, 21.07], [3.09, 1.06, 21.14], [4.54, 5.39, 21.17], [2.68, 3.6, 21.93], [-0.75, 3.56, 21.9], [0.98, 5.36, 22.62], [-0.26, 1.05, 22.84], [1.2, 7.76, 22.9], [-1.08, 8.63, 23.01], [-0.57, 2.64, 23.21], [-1.3, 6.23, 23.21], [3.29, 5.46, 23.78], [0.67, 3.26, 24.06], [5.09, 2.48, 24.07], [4.63, 6.09, 24.45], [5.21, 0.1, 24.66], [2.96, 0.8, 25.01], [4.36, 7.62, 24.96], [2.94, 3.15, 24.68], [-1.62, 5.15, 25.54], [-1.48, 8.78, 37.7], [3.43, 8.05, 36.39], [-1.49, 8.78, 34.74], [3.43, 8.05, 33.23], [-1.49, 8.79, 31.64], [3.4, 8.06, 30.15], [-1.49, 8.79, 28.52], [3.67, 7.93, 27.12], [-0.0, 4.38, 37.7], [4.91, 3.65, 36.39], [-0.01, 4.39, 34.74], [4.91, 3.65, 33.23], [-0.01, 4.38, 31.64], [4.9, 3.62, 30.12], [0.01, 4.36, 28.52], [4.98, 3.78, 27.12], [2.83, 2.92, 37.7], [0.73, 2.19, 36.39], [2.82, 2.92, 34.74], [0.73, 2.18, 33.23], [2.82, 2.91, 31.62], [0.74, 2.18, 30.13], [2.83, 2.92, 28.44], [0.6, 2.21, 27.11], [5.66, 1.45, 37.7], [3.56, 0.72, 36.39], [5.65, 1.45, 34.74], [3.56, 0.72, 33.23], [5.65, 1.45, 31.62], [3.57, 0.73, 30.13], [5.65, 1.42, 28.42], [3.39, 0.72, 27.07], [1.35, 7.32, 37.7], [-0.75, 6.58, 36.39], [1.34, 7.32, 34.74], [-0.75, 6.58, 33.23], [1.34, 7.32, 31.63], [-0.73, 6.59, 30.13], [1.35, 7.35, 28.46], [-0.79, 6.42, 27.11], [4.18, 5.85, 37.7], [2.08, 5.12, 36.39], [4.17, 5.85, 34.74], [2.08, 5.12, 33.23], [4.17, 5.85, 31.65], [2.08, 5.11, 30.16], [4.16, 5.85, 28.57], [2.07, 5.25, 27.21]], "relaxed_positions_A": [[-0.28, 3.74, 7.1], [0.92, 5.48, 8.15], [-0.18, 1.08, 7.89], [1.03, 7.81, 7.9], [-1.1, 8.63, 7.94], [-0.38, 2.65, 8.26], [-1.25, 6.3, 8.33], [3.27, 5.42, 8.69], [0.81, 3.13, 9.31], [5.29, 2.62, 9.25], [4.55, 6.11, 9.4], [5.16, 0.14, 9.58], [2.8, 0.94, 9.7], [4.35, 7.7, 9.82], [3.1, 3.39, 10.09], [4.91, 5.21, 10.7], [1.33, 5.25, 10.74], [-0.47, 3.4, 11.46], [0.95, 7.77, 11.6], [6.35, 1.0, 11.62], [1.57, 0.08, 11.65], [1.12, 6.2, 12.02], [1.72, 2.57, 12.07], [4.19, 3.19, 12.34], [-0.13, 5.59, 12.88], [2.35, 6.22, 13.13], [2.91, 2.63, 13.18], [2.44, 8.69, 13.53], [-2.3, 7.8, 13.54], [3.11, 1.05, 13.59], [4.55, 5.37, 13.75], [2.68, 3.58, 14.45], [-0.83, 3.58, 14.49], [1.04, 5.37, 15.19], [6.62, 1.05, 15.35], [1.2, 7.8, 15.4], [-1.06, 8.69, 15.41], [-0.59, 2.63, 15.76], [-1.16, 6.22, 15.82], [3.38, 5.59, 16.07], [0.67, 3.2, 16.63], [5.21, 2.58, 16.88], [4.64, 6.17, 16.93], [5.11, 0.1, 17.28], [2.85, 0.99, 17.3], [-2.57, 7.74, 17.34], [3.01, 3.42, 17.5], [4.88, 5.21, 18.2], [1.37, 5.21, 18.24], [-0.5, 3.42, 18.94], [0.94, 7.74, 19.1], [6.35, 0.99, 19.15], [1.61, 0.1, 19.16], [1.13, 6.17, 19.51], [1.7, 2.58, 19.57], [4.18, 3.2, 19.82], [-0.15, 5.62, 20.36], [2.34, 6.22, 20.63], [2.91, 2.62, 20.68], [2.46, 8.71, 21.02], [-2.31, 7.8, 21.04], [3.1, 1.05, 21.14], [4.54, 5.38, 21.2], [2.68, 3.6, 21.93], [-0.73, 3.57, 21.87], [0.99, 5.36, 22.64], [-0.26, 1.05, 22.8], [1.22, 7.79, 22.91], [-1.05, 8.66, 23.04], [-0.57, 2.63, 23.18], [-1.26, 6.25, 23.21], [3.32, 5.49, 23.65], [0.67, 3.22, 24.06], [5.07, 2.47, 24.02], [4.63, 6.09, 24.4], [5.22, 0.13, 24.68], [2.97, 0.82, 25.0], [4.36, 7.61, 24.94], [2.96, 3.2, 24.73], [-1.76, 5.09, 25.5], [-1.51, 8.78, 37.73], [3.4, 8.05, 36.42], [-1.52, 8.78, 34.77], [3.4, 8.04, 33.26], [-1.51, 8.78, 31.66], [3.39, 8.06, 30.17], [-1.51, 8.78, 28.54], [3.68, 7.8, 27.1], [-0.03, 4.38, 37.73], [4.88, 3.65, 36.42], [-0.04, 4.38, 34.77], [4.88, 3.65, 33.26], [-0.04, 4.37, 31.67], [4.87, 3.62, 30.18], [-0.02, 4.32, 28.59], [4.88, 3.79, 27.18], [2.8, 2.92, 37.73], [0.7, 2.18, 36.42], [2.79, 2.92, 34.77], [0.7, 2.18, 33.26], [2.79, 2.91, 31.66], [0.71, 2.15, 30.18], [2.8, 2.88, 28.49], [0.59, 2.23, 27.17], [5.63, 1.45, 37.73], [3.53, 0.72, 36.42], [5.62, 1.45, 34.77], [3.53, 0.72, 33.26], [5.63, 1.44, 31.65], [3.54, 0.73, 30.18], [5.62, 1.42, 28.47], [3.36, 0.74, 27.11], [1.32, 7.31, 37.73], [-0.78, 6.58, 36.42], [1.31, 7.31, 34.77], [-0.78, 6.58, 33.26], [1.32, 7.32, 31.67], [-0.77, 6.58, 30.15], [1.32, 7.41, 28.56], [-0.69, 6.2, 27.08], [4.15, 5.85, 37.73], [2.05, 5.11, 36.42], [4.14, 5.85, 34.77], [2.05, 5.11, 33.26], [4.15, 5.84, 31.68], [2.05, 5.11, 30.17], [4.14, 5.83, 28.61], [1.94, 5.45, 27.21]], "largest_force_eV_per_A": 0.075}, "run_times": ["structure search with the learned potential PET-MAD and D3 (128 atoms): 332 s on 16 vCPUs (AMD EPYC).", "r²SCAN+rVV10 potentials and edges of a bulk crystal in our DFT code (32 atoms): 19 s on 16 vCPUs (Intel Xeon).", "HSE06 band edges of a bulk crystal in our DFT code (32 atoms): 12 s on 60 vCPUs (AMD EPYC).", "r²SCAN+rVV10 relaxation of a slab in our DFT code, 3 runs (48 to 128 atoms): 42 to 691 s each on 16 vCPUs (Intel Xeon).", "r²SCAN+rVV10 single point of a slab in our DFT code, 3 runs (48 to 128 atoms): 43 to 346 s each on 16 vCPUs (Intel Xeon)."]}